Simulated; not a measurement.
{"material": "Fm-3m Cs₂TeBr₆(111) on P6₃/mmc MoTe₂(0001)", "family": "junctions of semiconductors and insulators", "design": {"substrate": "MoTe2", "film": "Cs2TeBr6", "fit": 1}, "method": "One abrupt interface between two stoichiometric slabs in vacuum, at 0 K, with the film strained to the substrate. Indices are on the axes of each space group's standard setting. Each crystal was relaxed beforehand in r²SCAN+rVV10 in VASP. The learned potential PET-MAD ranked its faces and endings, and with D3 chose the arrangement, and but for magnetic metals and some other magnets set the film's thinning and inner displacements and each slab's far face, which DFT holds as they are. r²SCAN+rVV10 in our DFT code (PAW, 480 eV, dipole correction) relaxed up to 6 Å on each side of the interface, and the same atoms of each slab alone, for up to three pairs of endings. The values are those of the pair with the highest work of separation less the cost of its two cuts, which is the potential's less what the bare slabs gain in DFT. Band edges are those of the unstrained bulk crystals in HSE06, plus any spin–orbit shift from r²SCAN in VASP, lined up by the atoms' potentials in each slab's middle, and followed to the interface along any field there.", "check_against_measurements": {"summary": "The valence offsets were compared with published measurements on 103 pairs, whatever face was measured, and the conduction offsets on 40, many of them derived from measured gaps. They were 0.91 and 0.93 eV off (root mean square). Half of the valence offsets were within 0.38 eV, but 19 missed by over 1 eV, and the worst by 3.9 eV. Sorted afterwards, those with a face that is said to be made neutral by a partly filled plane, or with a warning of a field, did no better than predicting no change, and those with a gap of over 6 eV were about 1.2 eV off. The work and the dipole are unchecked. About a fifth of the library was added after this comparison: most of its magnets, ordered alloys and semimetals, every crystal of over 24 atoms, and those with Pr, Nd or a noble gas.", "properties": {"valence offset": {"bar": "missed, with a mean error in a change of 0.92 eV, against a bar of 0.35 and 1.76 for predicting no change", "least_change_taken_as_resolved": "0.95 eV"}, "conduction offset": {"bar": "missed, with a mean error in a change of 0.70 eV, against a bar of 0.35 and 1.42 for predicting no change", "least_change_taken_as_resolved": "0.95 eV"}}}, "known_limit": "Our DFT code often warns that a k-mesh, which is shifted off Γ, lacks the crystal's symmetry. For 107 bulk crystals with that warning, the HSE06 gaps were within 0.1 eV of VASP's. Its effect on the slabs is untested.", "warnings": ["Nothing tests how far the two crystals would react in time, or whether this interface could be grown. Other faces, endings or oxygen contents can give very different values."], "substrate": {"formula": "MoTe2", "space_group": "P6_3/mmc", "lattice_lengths_A": [3.546, 3.546, 14.239], "face": "(0001)", "cells_in_the_ending": 1, "outer_planes_before_relaxing": "Te, Mo at 1.8 Å", "on_the_relaxed_bare_face": "each element's outermost atom lies at a depth of 0.0 Å for Te and 1.8 Å for Mo", "hse06_gap_eV": 1.21, "r2scan_rvv10_gap_without_spin_orbit_coupling_eV": 0.9, "spin_orbit_coupling_included": true, "bare_ionisation_energy_eV": 5.14, "bare_electron_affinity_eV": 3.93}, "film": {"formula": "Cs2TeBr6", "space_group": "Fm-3m", "lattice_lengths_A": [10.878, 10.878, 10.878], "face": "(111)", "cells_in_the_ending": 1, "outer_planes_before_relaxing": "CsBr₃, Te at 1.6 Å", "on_the_relaxed_bare_face": "each element's outermost atom lies at a depth of 0.0 Å for Br, 0.1 Å for Cs and 1.6 Å for Te", "note": "The lattice lengths are the unstrained crystal's, and the bare levels the strained film's.", "hse06_gap_eV": 2.44, "r2scan_rvv10_gap_without_spin_orbit_coupling_eV": 2.11, "spin_orbit_coupling_included": true, "bare_ionisation_energy_eV": 6.15, "bare_electron_affinity_eV": 3.71}, "fit": "3 cells of Cs₂TeBr₆(111) on 13 of MoTe₂(0001), with [1-21] along [7-5-20], in 141.5 Å² and 237 atoms; the film is strained by −4.0% and −4.0% in the plane and +2.5% along its normal", "values": {"valence_offset_eV": -1.17, "conduction_offset_eV": 0.06, "work_of_separation_J_per_m2": 0.25, "shortest_distance_across_A": 3.77, "interface_dipole_eV": -0.16, "alignment": "between types I and II, as the two conduction edges are nearly level"}, "standard_errors": {}, "definitions": {"valence_offset_eV": "The film's valence edge less the substrate's.", "conduction_offset_eV": "The film's conduction edge less the substrate's.", "work_of_separation_J_per_m2": "The energy to part the interface into two relaxed slabs, with the film still strained.", "shortest_distance_across_A": "The shortest distance between an atom of the substrate and one of the film.", "interface_dipole_eV": "How far joining raises the film's levels against the substrate's, from where a common vacuum level puts them."}, "search": ["the learned potential PET-MAD, with D3's dispersion, relaxed 32 placings, and has a work of separation of 0.28 J/m² for this one", "MoTe₂ ends, before relaxing and in one cell of its face, in Te, Mo at 1.8 Å", "Cs₂TeBr₆ ends, before relaxing and in one cell of its face, in CsBr₃, Te at 1.6 Å"], "other_endings": [], "bonding": "shortest distance across 3.77 Å (Br–Te, the film's atom first); contacts within 1.17 times their covalent radii and 0.7 Å of both atoms' shortest: Cs–Te 3.5 per nm² at 3.92–4.35 Å", "structure": {"cell_A": [[-3.546, 12.283, 0.0], [-8.865, -9.212, 0.0], [0.0, 0.0, 57.6]], "symbols": "Te Mo Te Te Mo Te Te Mo Te Te Mo Te Te Mo Te Te Mo Te Te Mo Te Te Mo Te Te Mo Te Te Mo Te Te Mo Te Te Mo Te Te Mo Te Te Mo Te Te Mo Te Te Mo Te Te Mo Te Te Mo Te Te Mo Te Te Mo Te Te Mo Te Te Mo Te Te Mo Te Te Mo Te Te Mo Te Te Mo Te Te Mo Te Te Mo Te Te Mo Te Te Mo Te Te Mo Te Te Mo Te Te Mo Te Te Mo Te Te Mo Te Te Mo Te Te Mo Te Te Mo Te Te Mo Te Te Mo Te Te Mo Te Te Mo Te Te Mo Te Te Mo Te Te Mo Te Te Mo Te Te Mo Te Te Mo Te Te Mo Te Te Mo Te Te Mo Te Te Mo Te Cs Br Br Br Te Br Br Br Cs Cs Br Br Br Te Br Br Br Cs Cs Br Br Br Te Br Br Br Cs Cs Br Br Br Te Br Br Br Cs Cs Br Br Br Te Br Br Br Cs Cs Br Br Br Te Br Br Br Cs Cs Br Br Br Te Br Br Br Cs Cs Br Br Br Te Br Br Br Cs Cs Br Br Br Te Br Br Br Cs", "substrate_atoms": 156, "positions_from_the_learned_potential_A": [[-5.32, -5.12, 6.54], [-7.1, -4.09, 8.33], [-5.32, -5.12, 10.12], [-7.09, -4.09, 13.6], [-5.32, -5.12, 15.4], [-7.09, -4.09, 17.19], [-5.32, -5.12, 20.72], [-7.09, -4.09, 22.52], [-5.32, -5.12, 24.31], [-7.08, -4.09, 27.79], [-5.31, -5.11, 29.58], [-7.07, -4.08, 31.38], [-7.1, -2.05, 6.54], [-8.87, -1.02, 8.33], [-7.1, -2.05, 10.12], [-8.86, -1.02, 13.6], [-7.09, -2.05, 15.4], [-8.86, -1.02, 17.19], [-7.09, -2.05, 20.72], [-8.86, -1.02, 22.52], [-7.09, -2.05, 24.31], [-8.85, -1.02, 27.79], [-7.08, -2.04, 29.59], [-8.85, -1.03, 31.38], [-8.87, 1.02, 6.54], [-10.64, 2.05, 8.33], [-8.87, 1.02, 10.12], [-10.64, 2.05, 13.6], [-8.86, 1.02, 15.4], [-10.64, 2.05, 17.19], [-8.86, 1.02, 20.72], [-10.64, 2.05, 22.52], [-8.86, 1.02, 24.31], [-10.63, 2.05, 27.8], [-8.86, 1.02, 29.59], [-10.62, 2.04, 31.39], [-3.55, -2.05, 6.54], [-5.33, -1.02, 8.33], [-3.55, -2.05, 10.12], [-5.32, -1.02, 13.6], [-3.55, -2.05, 15.4], [-5.32, -1.02, 17.19], [-3.55, -2.05, 20.72], [-5.32, -1.02, 22.52], [-3.55, -2.05, 24.31], [-5.3, -1.02, 27.79], [-3.53, -2.04, 29.58], [-5.3, -1.02, 31.38], [-5.32, 1.02, 6.54], [-7.1, 2.05, 8.33], [-5.32, 1.02, 10.12], [-7.09, 2.05, 13.6], [-5.32, 1.02, 15.4], [-7.09, 2.05, 17.19], [-5.32, 1.02, 20.72], [-7.09, 2.05, 22.52], [-5.32, 1.02, 24.31], [-7.08, 2.05, 27.79], [-5.31, 1.03, 29.59], [-7.09, 2.05, 31.38], [-7.1, 4.09, 6.54], [-8.87, 5.12, 8.33], [-7.1, 4.09, 10.12], [-8.86, 5.12, 13.6], [-7.09, 4.09, 15.4], [-8.86, 5.12, 17.19], [-7.09, 4.09, 20.72], [-8.86, 5.12, 22.52], [-7.09, 4.09, 24.31], [-8.86, 5.12, 27.79], [-7.08, 4.09, 29.58], [-8.85, 5.13, 31.37], [-1.78, 1.02, 6.54], [-3.55, 2.05, 8.33], [-1.78, 1.02, 10.12], [-3.55, 2.05, 13.6], [-1.77, 1.02, 15.4], [-3.55, 2.05, 17.19], [-1.77, 1.02, 20.72], [-3.55, 2.05, 22.52], [-1.77, 1.02, 24.31], [-3.53, 2.05, 27.79], [-1.76, 1.03, 29.59], [-3.54, 2.05, 31.38], [-3.55, 4.09, 6.54], [-5.33, 5.12, 8.33], [-3.55, 4.09, 10.12], [-5.32, 5.12, 13.6], [-3.55, 4.09, 15.4], [-5.32, 5.12, 17.19], [-3.55, 4.09, 20.72], [-5.32, 5.12, 22.52], [-3.55, 4.09, 24.31], [-5.31, 5.11, 27.79], [-3.54, 4.09, 29.59], [-5.31, 5.11, 31.37], [-5.32, 7.17, 6.54], [-7.1, 8.19, 8.33], [-5.32, 7.16, 10.12], [-7.09, 8.19, 13.6], [-5.32, 7.17, 15.4], [-7.09, 8.19, 17.19], [-5.32, 7.17, 20.72], [-7.09, 8.19, 22.52], [-5.32, 7.17, 24.31], [-7.08, 8.19, 27.79], [-5.3, 7.16, 29.58], [-7.07, 8.19, 31.37], [-10.64, 4.09, 6.54], [-8.87, -7.16, 8.33], [-10.64, 4.09, 10.12], [-8.86, -7.17, 13.6], [-10.64, 4.09, 15.4], [-8.86, -7.17, 17.19], [-10.64, 4.09, 20.72], [-8.86, -7.17, 22.52], [-10.64, 4.09, 24.31], [-8.85, -7.16, 27.8], [-10.63, 4.09, 29.59], [-8.85, -7.16, 31.39], [-8.87, -5.12, 6.54], [-1.78, 5.12, 8.33], [-8.87, -5.12, 10.12], [-1.77, 5.12, 13.6], [-8.86, -5.12, 15.4], [-1.77, 5.12, 17.19], [-8.86, -5.12, 20.72], [-1.77, 5.12, 22.52], [-8.86, -5.12, 24.31], [-1.76, 5.11, 27.79], [-8.85, -5.12, 29.59], [-1.76, 5.11, 31.38], [-10.64, -2.05, 6.54], [-3.55, 8.19, 8.33], [-10.64, -2.05, 10.12], [-3.55, 8.19, 13.6], [-10.64, -2.05, 15.4], [-3.55, 8.19, 17.19], [-10.64, -2.05, 20.72], [-3.55, 8.19, 22.52], [-10.64, -2.05, 24.31], [-3.53, 8.19, 27.79], [-10.62, -2.05, 29.58], [-3.53, 8.18, 31.37], [-3.55, 10.24, 6.54], [-1.78, -1.02, 8.33], [-3.55, 10.24, 10.12], [-1.77, -1.02, 13.6], [-3.55, 10.24, 15.4], [-1.77, -1.02, 17.19], [-3.55, 10.24, 20.72], [-1.77, -1.02, 22.52], [-3.55, 10.24, 24.31], [-1.75, -1.02, 27.79], [-3.53, 10.23, 29.59], [-1.75, -1.02, 31.38], [-5.42, 7.4, 50.95], [-2.8, 4.8, 51.04], [-10.75, -0.73, 51.04], [-8.02, -3.37, 51.06], [-10.14, -2.84, 49.48], [-8.64, -1.28, 47.85], [-9.54, -4.92, 47.85], [-3.37, 6.89, 47.84], [-4.23, 3.3, 47.76], [-10.14, -2.84, 44.63], [-5.74, 1.74, 44.6], [-4.82, 5.38, 44.6], [-2.13, 2.77, 44.6], [-4.23, 3.3, 43.0], [-2.72, 4.85, 41.39], [-3.64, 1.21, 41.39], [-6.33, 3.82, 41.39], [-5.41, 7.39, 41.37], [-4.21, 3.29, 38.24], [-8.69, -1.32, 38.12], [-9.56, -4.87, 38.07], [-3.31, 6.88, 38.2], [-5.42, 7.4, 36.6], [-5.62, 1.8, 34.95], [-4.78, 5.31, 35.01], [-2.2, 2.81, 34.83], [-10.17, -2.78, 35.07], [-7.19, 0.23, 50.95], [-4.57, -2.37, 51.04], [-3.66, 1.31, 51.04], [-4.48, 10.96, 51.06], [-3.05, -0.79, 49.48], [-1.55, 0.76, 47.85], [-5.99, 9.41, 47.85], [-5.14, -0.27, 47.84], [-6.0, -3.86, 47.76], [-3.05, -0.79, 44.63], [-7.51, -5.42, 44.6], [-6.59, -1.78, 44.6], [-7.45, 7.89, 44.6], [-6.0, -3.87, 43.0], [-4.49, -2.31, 41.39], [-8.95, 6.33, 41.39], [-8.1, -3.34, 41.39], [-7.18, 0.23, 41.37], [-6.02, -3.88, 38.26], [-1.6, 0.72, 38.06], [-6.03, 9.47, 38.22], [-5.11, -0.32, 38.13], [-7.19, 0.22, 36.51], [-7.45, -5.38, 34.84], [-6.62, -1.9, 34.92], [-7.58, 7.9, 35.06], [-3.09, -0.82, 35.09], [-8.96, -6.94, 50.95], [-9.89, 2.75, 51.04], [-8.98, 6.43, 51.04], [-6.25, 3.8, 51.06], [-8.37, 4.33, 49.48], [-6.86, 5.88, 47.85], [-7.76, 2.24, 47.85], [-10.46, 4.84, 47.84], [-11.32, 1.25, 47.76], [-8.37, 4.32, 44.63], [-3.97, 8.91, 44.6], [-11.91, 3.34, 44.6], [-9.22, 0.72, 44.6], [-11.32, 1.25, 43.0], [-9.81, 2.8, 41.39], [-10.73, -0.83, 41.39], [-4.56, 10.99, 41.39], [-8.96, -6.94, 41.37], [-11.32, 1.27, 38.24], [-6.9, 5.82, 38.21], [-7.77, 2.28, 38.15], [-10.42, 4.82, 38.08], [-8.96, -6.94, 36.44], [-3.93, 9.02, 35.03], [-11.9, 3.24, 34.84], [-9.3, 0.79, 34.9], [-8.33, 4.31, 35.14]], "relaxed_positions_A": [[-5.32, -5.12, 6.54], [-7.1, -4.09, 8.33], [-5.32, -5.12, 10.12], [-7.09, -4.09, 13.6], [-5.32, -5.12, 15.4], [-7.09, -4.09, 17.19], [-5.32, -5.12, 20.72], [-7.09, -4.09, 22.52], [-5.32, -5.12, 24.31], [-7.08, -4.09, 27.79], [-5.31, -5.11, 29.58], [-7.07, -4.08, 31.37], [-7.1, -2.05, 6.54], [-8.87, -1.02, 8.33], [-7.1, -2.05, 10.12], [-8.86, -1.02, 13.6], [-7.09, -2.05, 15.4], [-8.86, -1.02, 17.19], [-7.09, -2.05, 20.72], [-8.86, -1.02, 22.52], [-7.09, -2.05, 24.31], [-8.85, -1.02, 27.78], [-7.08, -2.04, 29.58], [-8.85, -1.03, 31.37], [-8.87, 1.02, 6.54], [-10.64, 2.05, 8.33], [-8.87, 1.02, 10.12], [-10.64, 2.05, 13.6], [-8.86, 1.02, 15.4], [-10.64, 2.05, 17.19], [-8.86, 1.02, 20.72], [-10.64, 2.05, 22.52], [-8.86, 1.02, 24.31], [-10.63, 2.05, 27.79], [-8.86, 1.02, 29.58], [-10.63, 2.04, 31.38], [-3.55, -2.05, 6.54], [-5.33, -1.02, 8.33], [-3.55, -2.05, 10.12], [-5.32, -1.02, 13.6], [-3.55, -2.05, 15.4], [-5.32, -1.02, 17.19], [-3.55, -2.05, 20.72], [-5.32, -1.02, 22.52], [-3.55, -2.05, 24.31], [-5.31, -1.02, 27.78], [-3.53, -2.04, 29.57], [-5.3, -1.02, 31.37], [-5.32, 1.02, 6.54], [-7.1, 2.05, 8.33], [-5.32, 1.02, 10.12], [-7.09, 2.05, 13.6], [-5.32, 1.02, 15.4], [-7.09, 2.05, 17.19], [-5.32, 1.02, 20.72], [-7.09, 2.05, 22.52], [-5.32, 1.02, 24.31], [-7.09, 2.04, 27.78], [-5.31, 1.03, 29.58], [-7.09, 2.05, 31.37], [-7.1, 4.09, 6.54], [-8.87, 5.12, 8.33], [-7.1, 4.09, 10.12], [-8.86, 5.12, 13.6], [-7.09, 4.09, 15.4], [-8.86, 5.12, 17.19], [-7.09, 4.09, 20.72], [-8.86, 5.12, 22.52], [-7.09, 4.09, 24.31], [-8.87, 5.12, 27.79], [-7.09, 4.09, 29.57], [-8.86, 5.13, 31.35], [-1.78, 1.02, 6.54], [-3.55, 2.05, 8.33], [-1.78, 1.02, 10.12], [-3.55, 2.05, 13.6], [-1.77, 1.02, 15.4], [-3.55, 2.05, 17.19], [-1.77, 1.02, 20.72], [-3.55, 2.05, 22.52], [-1.77, 1.02, 24.31], [-3.54, 2.04, 27.79], [-1.76, 1.03, 29.59], [-3.55, 2.05, 31.38], [-3.55, 4.09, 6.54], [-5.33, 5.12, 8.33], [-3.55, 4.09, 10.12], [-5.32, 5.12, 13.6], [-3.55, 4.09, 15.4], [-5.32, 5.12, 17.19], [-3.55, 4.09, 20.72], [-5.32, 5.12, 22.52], [-3.55, 4.09, 24.31], [-5.31, 5.11, 27.78], [-3.54, 4.09, 29.58], [-5.32, 5.12, 31.35], [-5.32, 7.17, 6.54], [-7.1, 8.19, 8.33], [-5.32, 7.16, 10.12], [-7.09, 8.19, 13.6], [-5.32, 7.17, 15.4], [-7.09, 8.19, 17.19], [-5.32, 7.17, 20.72], [-7.09, 8.19, 22.52], [-5.32, 7.17, 24.31], [-7.08, 8.19, 27.78], [-5.31, 7.16, 29.56], [-7.07, 8.2, 31.36], [-10.64, 4.09, 6.54], [-8.87, -7.16, 8.33], [-10.64, 4.09, 10.12], [-8.86, -7.17, 13.6], [-10.64, 4.09, 15.4], [-8.86, -7.17, 17.19], [-10.64, 4.09, 20.72], [-8.86, -7.17, 22.52], [-10.64, 4.09, 24.31], [-8.86, -7.16, 27.79], [-10.64, 4.09, 29.59], [-8.86, -7.16, 31.39], [-8.87, -5.12, 6.54], [-1.78, 5.12, 8.33], [-8.87, -5.12, 10.12], [-1.77, 5.12, 13.6], [-8.86, -5.12, 15.4], [-1.77, 5.12, 17.19], [-8.86, -5.12, 20.72], [-1.77, 5.12, 22.52], [-8.86, -5.12, 24.31], [-1.76, 5.11, 27.79], [-8.84, -5.12, 29.59], [-1.76, 5.11, 31.36], [-10.64, -2.05, 6.54], [-3.55, 8.19, 8.33], [-10.64, -2.05, 10.12], [-3.55, 8.19, 13.6], [-10.64, -2.05, 15.4], [-3.55, 8.19, 17.19], [-10.64, -2.05, 20.72], [-3.55, 8.19, 22.52], [-10.64, -2.05, 24.31], [-3.53, 8.19, 27.78], [-10.62, -2.05, 29.57], [-3.53, 8.17, 31.36], [-3.55, 10.24, 6.54], [-1.78, -1.02, 8.33], [-3.55, 10.24, 10.12], [-1.77, -1.02, 13.6], [-3.55, 10.24, 15.4], [-1.77, -1.02, 17.19], [-3.55, 10.24, 20.72], [-1.77, -1.02, 22.52], [-3.55, 10.24, 24.31], [-1.75, -1.02, 27.79], [-3.53, 10.23, 29.58], [-1.76, -1.02, 31.36], [-5.42, 7.4, 50.94], [-2.81, 4.8, 51.03], [-10.76, -0.73, 51.03], [-8.03, -3.37, 51.05], [-10.15, -2.84, 49.47], [-8.64, -1.28, 47.84], [-9.54, -4.92, 47.84], [-3.38, 6.89, 47.83], [-4.24, 3.3, 47.75], [-10.15, -2.84, 44.62], [-5.74, 1.74, 44.6], [-4.83, 5.38, 44.6], [-2.13, 2.77, 44.6], [-4.23, 3.3, 42.99], [-2.72, 4.85, 41.38], [-3.64, 1.21, 41.38], [-6.33, 3.82, 41.38], [-5.42, 7.39, 41.36], [-4.21, 3.29, 38.23], [-8.71, -1.32, 38.15], [-9.57, -4.85, 38.11], [-3.3, 6.89, 38.24], [-5.42, 7.4, 36.64], [-5.62, 1.79, 34.98], [-4.77, 5.3, 35.08], [-2.2, 2.8, 34.89], [-10.16, -2.79, 35.09], [-7.2, 0.23, 50.94], [-4.58, -2.37, 51.03], [-3.66, 1.31, 51.03], [-4.48, 10.97, 51.05], [-3.05, -0.79, 49.47], [-1.55, 0.76, 47.84], [-6.0, 9.41, 47.84], [-5.15, -0.27, 47.83], [-6.01, -3.86, 47.75], [-3.05, -0.79, 44.62], [-7.52, -5.42, 44.6], [-6.6, -1.78, 44.6], [-7.45, 7.89, 44.6], [-6.01, -3.87, 42.99], [-4.5, -2.31, 41.38], [-8.96, 6.33, 41.38], [-8.11, -3.34, 41.38], [-7.19, 0.23, 41.36], [-6.03, -3.88, 38.24], [-1.61, 0.71, 38.12], [-6.03, 9.48, 38.25], [-5.1, -0.32, 38.16], [-7.19, 0.22, 36.52], [-7.45, -5.38, 34.89], [-6.62, -1.9, 34.96], [-7.58, 7.9, 35.11], [-3.08, -0.82, 35.11], [-8.97, -6.93, 50.94], [-9.9, 2.75, 51.03], [-8.98, 6.43, 51.03], [-6.25, 3.8, 51.05], [-8.37, 4.33, 49.47], [-6.87, 5.88, 47.84], [-7.77, 2.24, 47.84], [-10.47, 4.84, 47.83], [-11.33, 1.25, 47.75], [-8.37, 4.32, 44.62], [-3.97, 8.91, 44.6], [-11.92, 3.34, 44.6], [-9.23, 0.72, 44.6], [-11.33, 1.25, 42.99], [-9.82, 2.8, 41.38], [-10.73, -0.83, 41.38], [-4.56, 10.99, 41.38], [-8.96, -6.94, 41.36], [-11.32, 1.27, 38.23], [-6.91, 5.81, 38.25], [-7.78, 2.3, 38.17], [-10.4, 4.82, 38.13], [-8.96, -6.94, 36.47], [-3.93, 9.02, 35.08], [-11.89, 3.24, 34.9], [-9.3, 0.79, 34.93], [-8.32, 4.3, 35.15]], "largest_force_eV_per_A": 0.052}, "run_times": ["structure search with the learned potential PET-MAD and D3 (237 atoms): 218 s on 16 vCPUs (Intel Xeon).", "r²SCAN+rVV10 potentials and edges of a bulk crystal in our DFT code, 2 runs (6 to 9 atoms): 4 to 5 s each on 16 vCPUs (AMD EPYC).", "HSE06 band edges of a bulk crystal in our DFT code, 2 runs (6 to 9 atoms): 14 to 31 s each on 16 vCPUs (AMD EPYC, Intel Xeon).", "r²SCAN+rVV10 relaxation of a slab in our DFT code, 3 runs (81 to 237 atoms): 91 to 949 s each on 16 vCPUs (AMD EPYC).", "r²SCAN+rVV10 single point of a slab in our DFT code, 3 runs (81 to 237 atoms): 46 to 552 s each on 16 vCPUs (AMD EPYC)."]}